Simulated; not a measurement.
{"reaction": "RuOF4 + CH3OH → Ru(CH3O)(OH)F4", "what": "Addition in the gas: the H–CH3O bond of CH3OH adds across Ru=O, with CH3O going to Ru.", "about": "One reaction of two uncharged molecules in the gas. The first is a precursor for atomic layer or chemical vapour deposition, a fragment of one or the product of its earlier exchanges, and the other a co-reactant, etchant, by-product or radical that it may meet. Such reactions run where doses overlap, and are only analogues of those on a surface. The reaction was listed by rule, so the same pair may react faster in another way, and its molecules may never have been made. Each is taken as a monomer, though some, such as BH3 and many of Al's, dimerise. Formulas show which atoms are joined, and no multiple bonds.", "method": {"program": "PySCF 2.15.1, in Gaussian basis sets with density fitting. Elements beyond Kr have scalar-relativistic core potentials, and lighter ones no relativity.", "search": "The learned potential OrbMol-v2 searched each molecule's shapes, conformers and spins. It sought the path from random guesses with the bonds half made, and by drawing the free molecules together, and followed each saddle down on both sides. Isomers of one complex are taken to interconvert freely.", "structures": "The lowest few forms of each molecule and the lowest path's saddles were relaxed in ωB97X-D3(BJ), in def2-TZVP with def2-SVP on C and H. So were that path's intermediates, and the reactants' complex and the deepest one where the potential binds them by over 34 kJ/mol, in one whole spin. That functional also gave the harmonic vibrations (by finite differences), the dipoles, the Mayer bond orders and the Hirshfeld charges, whose free atoms are spherical, spin-restricted Hartree–Fock ones.", "energies": "Single points on those structures in def2-TZVPD, with no counterpoise correction. ωB97M-V is the main method, and each molecule has the spin that is lowest in it. Open shells are unrestricted, and so is a singlet saddle, pair's complex or molecule with a partly filled d shell, where ωB97X-D3(BJ) finds that lower. Those states were tested for stability only in that functional, from which the others start. The d⁰ molecules of Cr, Ru and Os were tested too, unless a doubt says otherwise, but are taken as open shells only where all four functionals prefer that by 8 kJ/mol or more, since exact exchange favours it. Other singlet molecules are restricted and untested. r²SCAN has no exact exchange, and usually puts barriers too low. Spin–orbit coupling is left out, but for the levels of free O, OH and halogen atoms, which are from separate first-order PBE0 runs in our DFT code.", "thermal_terms": "Ideal gases at 1 bar, of rigid rotors with unscaled harmonic vibrations, each in one conformer. The entropy of modes under about 100 cm⁻¹ is damped by Grimme's formula. All the methods share these terms.", "rates": "Transition-state theory from the free reactants over each saddle, with Eckart's tunnelling. That is in series with their meeting, as hard spheres 5 Å across, and with the products' parting, by detailed balance with such a meeting (or for a single product, with its falling apart at kT/h). They're forward rates, in the limit of high pressure, with any complex in a steady state. An error of 10 kJ/mol changes one eightfold at 300 °C. The shared entropies' error can be tenfold too, and isn't in the spread."}, "known_errors": ["Against measurements on small molecules, ωB97M-V missed three of our five marks. Its reaction enthalpies are off by 7 kJ/mol on average (8%) in 27 cases with no transition metal, which passed, and by 20 (24%) in 14 with one, which missed. Its 16 rates of abstraction are off threefold on average, which passed. Its 12 other rates are off twentyfold, and their changes between like cases by 106%, which missed. The worst are its only two of transition metals: Ti(NMe2)4 with NH3 is ten million times too slow, for no known reason, and Fe(CO)4 with H2, which changes spin, 20,000 times too fast. Its 20 activation energies are off by 7 kJ/mol (42%), which missed. In that order CCSD(T), which lacks that Ti case, is off by 6%, 16%, elevenfold, eightfold and 21%. Four more cases have no calculated rate. Nearly all the rates are of silanes and germanes, and none is of Mo, W, Ru, Rh or Ir, nor of an exchange between centres, a silylation, an addition to an oxo or a transfer of O.", "In 47 random cases with a rate, most of them small, a separate search from other random starts gave one over ten times higher in 1 (2%), by 300,000 times, and over ten times lower in 2.", "DFT refines only the potential's lowest saddle for a stage, unless that fails. "], "molecules": {"RuOF4": {"spin": "singlet", "other_spins_over_it_kJ_mol": {"triplet": {"ωB97M-V": 39.7, "PW6B95-D3(BJ)": 29.9, "PBE0-D3(BJ)": 22.1, "r²SCAN-D4": 12.0}}, "charges_e": ["Ru +1.00"], "dipole_D": 2.36, "symmetry_number": 4}, "CH3OH": {"spin": "singlet", "reacting_bonds": ["H–O 0.96 Å, order 0.98"], "dipole_D": 1.78, "symmetry_number": 1}, "Ru(CH3O)(OH)F4": {"spin": "triplet", "reacting_bonds": ["Ru–O 2.09 Å, order 0.46", "H–O 0.97 Å, order 0.92"], "charges_e": ["Ru +0.89"], "dipole_D": 3.45, "symmetry_number": 1}}, "the_parted_bond_in_the_product": "H–O 4.36 Å, order 0.00", "reaction_enthalpy_at_298_K_kJ_mol": {"ωB97M-V": -21.9, "PW6B95-D3(BJ)": -24.5, "PBE0-D3(BJ)": -32.9, "r²SCAN-D4": -53.0, "range": "31.1 kJ/mol, 94% of their mean size", "signs": "agree"}, "of_which_zero_point_kJ_mol": -6.2, "reaction_entropy_at_298_K_J_mol_K": -128.9, "ωB97M-V_reaction_free_energy_at_1_bar_kJ_mol": {"100 °C": 26.4, "200 °C": 39.1, "300 °C": 51.3, "400 °C": 63.3}, "paths": [{"whole_spin": "singlet", "tries": 192, "path": "The lowest found. A lower one may exist.", "stages": [{"saddle_between": "the reactants' complex and the product, by descents in DFT", "imaginary_mode_cm-1": "1593i", "enthalpy_over_the_free_reactants_at_298_K_kJ_mol": {"ωB97M-V": 136.8, "PW6B95-D3(BJ)": 115.9, "PBE0-D3(BJ)": 105.0, "r²SCAN-D4": 66.8, "range": "70.0 kJ/mol, 66% of their mean size", "signs": "agree"}, "of_which_zero_point_kJ_mol": -6.8, "entropy_at_298_K_J_mol_K": -159.2, "parting": ["H–O 1.31 Å, order 0.34"], "forming": ["Ru–O 1.99 Å, order 0.78", "H–O 1.16 Å, order 0.56"], "charge_on_the_first_reactants_atoms_e": -0.12, "spin_on_them": 0.13, "structure_Å": "Ru 0.00 0.00 0.00; F 1.66 0.45 0.61; F 0.29 -1.45 -1.07; F -0.10 -1.30 1.31; F 0.37 1.12 -1.42; O -1.05 1.00 0.97; C -2.18 -0.24 -2.07; H -3.27 -0.19 -2.17; H -1.81 -1.20 -2.46; H -1.71 0.59 -2.63; O -1.86 -0.14 -0.69; H -1.91 0.79 0.23"}], "lowest_complexes_found": [{"what": "the reactants' complex", "enthalpy_over_the_free_reactants_at_298_K_kJ_mol": {"signs": "agree"}, "entropy_at_298_K_J_mol_K": -153.8, "parting": ["H–O 0.97 Å, order 0.93"], "forming": ["Ru–O 2.17 Å, order 0.45", "H–O 3.19 Å, order 0.00"], "charge_on_the_first_reactants_atoms_e": -0.24}]}, {"whole_spin": "triplet", "tries": 192, "path": "The lowest found. A lower one may exist.", "stages": [{"saddle_between": "the reactants' complex and the product, by descents in DFT", "imaginary_mode_cm-1": "1202i", "enthalpy_over_the_free_reactants_at_298_K_kJ_mol": {"ωB97M-V": 88.0, "PW6B95-D3(BJ)": 86.1, "PBE0-D3(BJ)": 69.0, "r²SCAN-D4": 48.3, "range": "39.7 kJ/mol, 54% of their mean size", "signs": "agree"}, "of_which_zero_point_kJ_mol": -10.7, "entropy_at_298_K_J_mol_K": -145.1, "parting": ["H–O 1.30 Å, order 0.35"], "forming": ["Ru–O 1.96 Å, order 0.73", "H–O 1.17 Å, order 0.57"], "charge_on_the_first_reactants_atoms_e": -0.09, "spin_on_them": 1.93, "structure_Å": "Ru 0.00 0.00 0.00; F -0.72 1.49 -0.76; F 0.62 0.97 1.43; F -1.47 -0.52 0.95; F -0.55 -1.01 -1.45; O 1.13 -1.52 0.56; C 1.93 0.38 -2.25; H 1.50 1.36 -2.50; H 3.01 0.39 -2.46; H 1.43 -0.41 -2.83; O 1.76 0.15 -0.85; H 1.85 -0.97 -0.18"}]}], "rates": {"whole_spin": "triplet", "°C": [100, 200, 300, 400], "log10_rate_constant_cm3_per_molecule_and_s": {"ωB97M-V": [-25.8, -23.2, -21.4, -20.1], "PW6B95-D3(BJ)": [-25.6, -23.0, -21.3, -20.0], "PBE0-D3(BJ)": [-23.2, -21.1, -19.7, -18.7], "r²SCAN-D4": [-20.3, -18.8, -17.8, -17.0], "range": [5.5, 4.4, 3.6, 3.1]}, "ωB97M-V_log10_chance_per_collision": [-16.5, -13.9, -12.2, -10.9], "ωB97M-V_limited_at_300_°C_by": "a saddle", "ωB97M-V_tunnelling_factor_at_the_highest_saddle": [2.9, 1.9, 1.5, 1.3]}, "doubts": ["A single product has to lose its energy in collisions, so at a reactor's low pressure the rate can be far lower, or the product may fall apart in another way.", "Some of these results are doubtful; see the notes after them."], "notes_on_the_results": {"doubts": ["Ru(CH3O)(OH)F4 mixes spins (⟨S²⟩ is 2.94 in ωB97M-V, for 2), so one determinant describes it poorly, and nothing was projected out.", "The singlet saddle mixes spins (⟨S²⟩ is 0.98 in ωB97M-V, for 0), so one determinant describes it poorly, and nothing was projected out.", "The triplet saddle mixes spins (⟨S²⟩ is 2.89 in ωB97M-V, for 2), so one determinant describes it poorly, and nothing was projected out.", "The rate is the triplet path's, which the reactants in their lowest spins can reach only by a change of spin. That crossing wasn't calculated, and can make it far slower.", "The singlet path, which the reactants enter with no crossing, gives a log10 rate constant of -26.5 at 300 °C in ωB97M-V, which is what would remain if they never crossed on the way in."]}, "run_times": ["search over shapes, conformers and spins, with the learned potential OrbMol-v2, 3 runs (6 to 12 atoms): 12 to 136 s each on 4 vCPUs (AMD EPYC).", "ωB97X-D3(BJ) relaxations and vibrations, and single points in four functionals, in PySCF, 2 runs (6 to 12 atoms): 3,253 to 6,247 s each on 16 vCPUs (AMD EPYC, Intel Xeon).", "ωB97X-D3(BJ) relaxations and vibrations, and single points in four functionals, in PySCF (6 atoms): 31 s on 4 vCPUs (AMD EPYC).", "search for a reaction's path, with the learned potential OrbMol-v2, 4 runs (12 atoms): 184 to 526 s each on 16 vCPUs (AMD EPYC, Intel Xeon).", "ωB97X-D3(BJ) saddle search and vibrations, and single points in four functionals, in PySCF, 2 runs (12 atoms): 5,657 to 5,852 s each on 8 vCPUs (AMD EPYC).", "ωB97X-D3(BJ) relaxation of a complex, its vibrations, and single points in four functionals, in PySCF (12 atoms): 1,105 s on 8 vCPUs (AMD EPYC)."]}